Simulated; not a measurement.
{"series": "Selective deposition: each precursor on a layer of OctSH [1-octanethiol] on amorphous Al₂O₃ with 7.2 OH per nm²", "what_changes": "the precursor", "about": "These values are gathered from the members' own records, and the series may have further members that aren't given here. A pair of members is compared in the methods that have both. The methods disagree on it if two put it in opposite orders, each by more than any stated margin, and it's otherwise too close to tell if one is within that margin. Signs are counted likewise. A percentage is null where the mean size is within the margin. Agreement between methods doesn't show that they're right.", "quantities": [{"quantity": "the whole precursor's adsorption energy on the full layer, in eV", "methods_and_checks": ["Plane-wave PAW DFT on slabs in the DFT code. Learned potentials proposed the structures, r²SCAN+rVV10 converged them, and any other method is a single point on those. Energies have no zero-point terms. Each member has the fastest of its searched reactions, by transition-state theory at 250 °C and 10 Pa, so the sort can change along the series. A product can fall back until its by-product leaves, or until a further step uses it up, which is assumed to take a second. An H atom that splits off an arriving molecule on a metal is assumed not to return. The layer is one packing in a small periodic cell, on an ideal slab, and a missing molecule repeats in every cell. A real layer has a range of gaps, and boundaries and dirt, and can spread aside to make room. A co-reactant can also change it, as by hydrolysing a silane's remaining ligands. So these numbers don't say whether a real film grows. No barrier in a layer has been checked against a measurement. Forty cases on layers were searched again, from another seed and with twice the effort. In r²SCAN+rVV10, 76 bound states moved by 0.06 eV on average (5% of the binding), and three were lower by 0.2 to 0.9 eV. 126 reactions' tops moved by 0.15 eV (13% of their mean distance from the gas's level): 12 were lower by 0.2 to 1.3 eV, and 14 higher by 0.2 to 1.0. So the fastest rate at 250 °C moved over a hundredfold on 17 of 75 faces. Both searches share their potentials and their rules for sites, and can miss the same path. These are calculated steps on ideal slabs, and no forecast of whether or where a film grows, even where the methods agree. A rule that we built on such steps called 22 of 50 published cases of selective deposition rightly (44%), where always saying “no selectivity” gets 25."], "members": [{"member": "Mo(CO)₆ [hexacarbonylmolybdenum]", "r²SCAN+rVV10": -0.45, "rev-vdW-DF2": -0.35, "optB88-vdW": -0.62, "HSE06-D3(BJ)": -0.44, "ωB97M-V": -0.52}]}, {"quantity": "the energy of the fastest reaction's top on the full layer, from the reactants, in eV", "methods_and_checks": ["Plane-wave PAW DFT on slabs in the DFT code. Learned potentials proposed the structures, r²SCAN+rVV10 converged them, and any other method is a single point on those. Energies have no zero-point terms. Each member has the fastest of its searched reactions, by transition-state theory at 250 °C and 10 Pa, so the sort can change along the series. A product can fall back until its by-product leaves, or until a further step uses it up, which is assumed to take a second. An H atom that splits off an arriving molecule on a metal is assumed not to return. The layer is one packing in a small periodic cell, on an ideal slab, and a missing molecule repeats in every cell. A real layer has a range of gaps, and boundaries and dirt, and can spread aside to make room. A co-reactant can also change it, as by hydrolysing a silane's remaining ligands. So these numbers don't say whether a real film grows. No barrier in a layer has been checked against a measurement. Forty cases on layers were searched again, from another seed and with twice the effort. In r²SCAN+rVV10, 76 bound states moved by 0.06 eV on average (5% of the binding), and three were lower by 0.2 to 0.9 eV. 126 reactions' tops moved by 0.15 eV (13% of their mean distance from the gas's level): 12 were lower by 0.2 to 1.3 eV, and 14 higher by 0.2 to 1.0. So the fastest rate at 250 °C moved over a hundredfold on 17 of 75 faces. Both searches share their potentials and their rules for sites, and can miss the same path. These are calculated steps on ideal slabs, and no forecast of whether or where a film grows, even where the methods agree. A rule that we built on such steps called 22 of 50 published cases of selective deposition rightly (44%), where always saying “no selectivity” gets 25."], "members": [{"member": "Mo(CO)₆ [hexacarbonylmolybdenum]", "note": "[C₈H₁₇S]* + Mo(CO)₆ → [C₈H₁₇S]Mo(CO)₅* + CO, where the inhibitor's group is in square brackets.", "r²SCAN+rVV10": 1.99, "rev-vdW-DF2": 2.34, "optB88-vdW": 1.94, "HSE06-D3(BJ)": 2.15, "ωB97M-V": 1.97}]}, {"quantity": "the whole precursor's adsorption energy on the layer with one molecule missing, in eV", "methods_and_checks": ["Plane-wave PAW DFT on slabs in the DFT code. Learned potentials proposed the structures, r²SCAN+rVV10 converged them, and any other method is a single point on those. Energies have no zero-point terms. Each member has the fastest of its searched reactions, by transition-state theory at 250 °C and 10 Pa, so the sort can change along the series. A product can fall back until its by-product leaves, or until a further step uses it up, which is assumed to take a second. An H atom that splits off an arriving molecule on a metal is assumed not to return. The layer is one packing in a small periodic cell, on an ideal slab, and a missing molecule repeats in every cell. A real layer has a range of gaps, and boundaries and dirt, and can spread aside to make room. A co-reactant can also change it, as by hydrolysing a silane's remaining ligands. So these numbers don't say whether a real film grows. No barrier in a layer has been checked against a measurement. Forty cases on layers were searched again, from another seed and with twice the effort. In r²SCAN+rVV10, 76 bound states moved by 0.06 eV on average (5% of the binding), and three were lower by 0.2 to 0.9 eV. 126 reactions' tops moved by 0.15 eV (13% of their mean distance from the gas's level): 12 were lower by 0.2 to 1.3 eV, and 14 higher by 0.2 to 1.0. So the fastest rate at 250 °C moved over a hundredfold on 17 of 75 faces. Both searches share their potentials and their rules for sites, and can miss the same path. These are calculated steps on ideal slabs, and no forecast of whether or where a film grows, even where the methods agree. A rule that we built on such steps called 22 of 50 published cases of selective deposition rightly (44%), where always saying “no selectivity” gets 25."], "members": [{"member": "Mo(CO)₆ [hexacarbonylmolybdenum]", "r²SCAN+rVV10": -0.48, "rev-vdW-DF2": -0.39, "optB88-vdW": -0.61, "HSE06-D3(BJ)": -0.51, "ωB97M-V": -0.48}]}, {"quantity": "the energy of the fastest reaction's top on the layer with one molecule missing, from the reactants, in eV", "methods_and_checks": ["Plane-wave PAW DFT on slabs in the DFT code. Learned potentials proposed the structures, r²SCAN+rVV10 converged them, and any other method is a single point on those. Energies have no zero-point terms. Each member has the fastest of its searched reactions, by transition-state theory at 250 °C and 10 Pa, so the sort can change along the series. A product can fall back until its by-product leaves, or until a further step uses it up, which is assumed to take a second. An H atom that splits off an arriving molecule on a metal is assumed not to return. The layer is one packing in a small periodic cell, on an ideal slab, and a missing molecule repeats in every cell. A real layer has a range of gaps, and boundaries and dirt, and can spread aside to make room. A co-reactant can also change it, as by hydrolysing a silane's remaining ligands. So these numbers don't say whether a real film grows. No barrier in a layer has been checked against a measurement. Forty cases on layers were searched again, from another seed and with twice the effort. In r²SCAN+rVV10, 76 bound states moved by 0.06 eV on average (5% of the binding), and three were lower by 0.2 to 0.9 eV. 126 reactions' tops moved by 0.15 eV (13% of their mean distance from the gas's level): 12 were lower by 0.2 to 1.3 eV, and 14 higher by 0.2 to 1.0. So the fastest rate at 250 °C moved over a hundredfold on 17 of 75 faces. Both searches share their potentials and their rules for sites, and can miss the same path. These are calculated steps on ideal slabs, and no forecast of whether or where a film grows, even where the methods agree. A rule that we built on such steps called 22 of 50 published cases of selective deposition rightly (44%), where always saying “no selectivity” gets 25."], "members": [{"member": "Mo(CO)₆ [hexacarbonylmolybdenum]", "note": "[C₈H₁₇S]* + Mo(CO)₆ → [C₈H₁₇S]Mo(CO)₅* + CO, where the inhibitor's group is in square brackets.", "r²SCAN+rVV10": 1.99, "rev-vdW-DF2": 2.23, "optB88-vdW": 1.89, "HSE06-D3(BJ)": 2.19, "ωB97M-V": 2.18}]}]}